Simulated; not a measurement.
{"material": "Pmc2₁ ScAlN₂(110) [wurtzite (10-10)] on P2₁/c La₂SiO₅(100)", "family": "junctions of semiconductors and insulators", "design": {"substrate": "La2SiO5", "film": "ScAlN2", "fit": 1}, "method": "One abrupt interface between two stoichiometric slabs in vacuum, at 0 K, with the film strained to the substrate. Indices are on the axes of each space group's standard setting. Each crystal was relaxed beforehand in r²SCAN+rVV10 in VASP. The learned potential PET-MAD ranked its faces and endings, and with D3 chose the arrangement, and but for magnetic metals and some other magnets set the film's thinning and inner displacements and each slab's far face, which DFT holds as they are. r²SCAN+rVV10 in our DFT code (PAW, 480 eV, dipole correction) relaxed up to 6 Å on each side of the interface, and the same atoms of each slab alone, for up to three pairs of endings. The values are those of the pair with the highest work of separation less the cost of its two cuts, which is the potential's less what the bare slabs gain in DFT. Band edges are those of the unstrained bulk crystals in HSE06, plus any spin–orbit shift from r²SCAN in VASP, lined up by the atoms' potentials in each slab's middle, and followed to the interface along any field there.", "check_against_measurements": {"summary": "The valence offsets were compared with published measurements on 103 pairs, whatever face was measured, and the conduction offsets on 40, many of them derived from measured gaps. They were 0.91 and 0.93 eV off (root mean square). Half of the valence offsets were within 0.38 eV, but 19 missed by over 1 eV, and the worst by 3.9 eV. Sorted afterwards, those with a face that is said to be made neutral by a partly filled plane, or with a warning of a field, did no better than predicting no change, and those with a gap of over 6 eV were about 1.2 eV off. The work and the dipole are unchecked. About a fifth of the library was added after this comparison: most of its magnets, ordered alloys and semimetals, every crystal of over 24 atoms, and those with Pr, Nd or a noble gas.", "properties": {"valence offset": {"bar": "missed, with a mean error in a change of 0.92 eV, against a bar of 0.35 and 1.76 for predicting no change", "least_change_taken_as_resolved": "0.95 eV"}, "conduction offset": {"bar": "missed, with a mean error in a change of 0.70 eV, against a bar of 0.35 and 1.42 for predicting no change", "least_change_taken_as_resolved": "0.95 eV"}}}, "warnings": ["Only those faces of La₂SiO₅ that have small cells were tried, so it may have one of lower energy.", "ScAlN₂ is a small ordered cell, which stands for a crystal whose mixed atoms are usually disordered. Its gap and band edges may differ from a random one's by a few tenths of an eV.", "Nothing tests how far the two crystals would react in time, or whether this interface could be grown. Other faces, endings or oxygen contents can give very different values."], "substrate": {"formula": "La2SiO5", "space_group": "P2_1/c", "lattice_lengths_A": [9.279, 7.502, 7.012], "face": "(100)", "cells_in_the_ending": 1, "outer_planes_before_relaxing": "La₂O₂, O₂ at 0.4 Å, Si₂O₂ at 1.0 Å, O₄ at 2.6 Å", "on_the_relaxed_bare_face": "each element's outermost atom lies at a depth of 0.0 Å for O, 0.1 Å for La and 0.6 Å for Si", "hse06_gap_eV": 6.24, "r2scan_rvv10_gap_without_spin_orbit_coupling_eV": 5.07, "spin_orbit_coupling_included": true, "bare_ionisation_energy_eV": 6.05, "bare_electron_affinity_eV": -0.2}, "film": {"formula": "ScAlN2", "space_group": "Pmc2_1", "lattice_lengths_A": [3.322, 5.916, 4.934], "face": "(110)", "cells_in_the_ending": 1, "outer_planes_before_relaxing": "ScAlN₂, ScAlN₂ at 1.0 Å, ScAlN₂ at 3.0 Å", "on_the_relaxed_bare_face": "each element's outermost atom lies at a depth of 0.0 Å for Sc, 0.0 Å for N and 0.4 Å for Al", "note": "The lattice lengths are the unstrained crystal's, and the bare levels the strained film's.", "hse06_gap_eV": 4.21, "r2scan_rvv10_gap_without_spin_orbit_coupling_eV": 3.37, "spin_orbit_coupling_included": false, "bare_ionisation_energy_eV": 5.19, "bare_electron_affinity_eV": 0.98}, "fit": "3 cells of ScAlN₂(110) on 2 of La₂SiO₅(100), with [1-10] along [001], in 105.2 Å² and 360 atoms; the film is strained by +3.4% and +1.4% in the plane and −2.9% along its normal", "values": {"valence_offset_eV": 1.56, "conduction_offset_eV": -0.47, "work_of_separation_J_per_m2": 1.43, "shortest_distance_across_A": 1.87, "interface_dipole_eV": 0.7, "alignment": "straddling (type I), with the lower conduction edge in ScAlN₂ and the higher valence edge in ScAlN₂"}, "standard_errors": {}, "definitions": {"valence_offset_eV": "The film's valence edge less the substrate's.", "conduction_offset_eV": "The film's conduction edge less the substrate's.", "work_of_separation_J_per_m2": "The energy to part the interface into two relaxed slabs, with the film still strained.", "shortest_distance_across_A": "The shortest distance between an atom of the substrate and one of the film.", "interface_dipole_eV": "How far joining raises the film's levels against the substrate's, from where a common vacuum level puts them."}, "search": ["the learned potential PET-MAD, with D3's dispersion, relaxed 32 placings, and has a work of separation of 1.53 J/m² for this one", "La₂SiO₅ ends, before relaxing and in one cell of its face, in La₂O₂, O₂ at 0.4 Å, Si₂O₂ at 1.0 Å, O₄ at 2.6 Å", "ScAlN₂ ends, before relaxing and in one cell of its face, in ScAlN₂, ScAlN₂ at 1.0 Å, ScAlN₂ at 3.0 Å", "ScAlN₂'s indices are on its ordered cell's axes, and its (110) is the (10-10) face of its parent wurtzite"], "other_endings": [], "bonding": "shortest distance across 1.87 Å (Al–O, the film's atom first); contacts within 1.17 times their covalent radii and 0.7 Å of both atoms' shortest: Al–O 1.9 per nm² at 1.87–1.88 Å, Sc–O 2.9 per nm² at 2.04–2.18 Å, N–La 4.8 per nm² at 2.37–3.24 Å, Al–La 1.0 per nm² at 3.21 Å", "structure": {"cell_A": [[7.012, 0.0, 0.0], [0.0, 15.003, 0.0], [0.0, 0.0, 57.6]], "symbols": "O O La La O O Si Si O O O O O O La La La La O O O O O O Si Si O O La La O O O O La La O O Si Si O O O O O O La La La La O O O O O O Si Si O O La La O O O O La La O O Si Si O O O O O O La La La La O O O O O O Si Si O O La La O O O O La La O O Si Si O O O O O O La La La La O O O O O O Si Si O O La La O O O O La La O O Si Si O O O O O O La La La La O O O O O O Si Si O O La La O O O O La La O O Si Si O O O O O O La La La La O O O O O O Si Si O O La La O O N Sc Al N N Al Sc N N Sc Al N N Al Sc N N Sc Al N N Al Sc N N Sc Al N N Al Sc N N Sc Al N N Al Sc N N Sc Al N N Al Sc N N Sc Al N N Al Sc N N Sc Al N N Al Sc N N Sc Al N N Al Sc N N Sc Al N N Al Sc N N Sc Al N N Al Sc N N Sc Al N N Al Sc N N Sc Al N N Al Sc N N Sc Al N N Al Sc N N Sc Al N N Al Sc N N Sc Al N N Al Sc N N Sc Al N N Al Sc N N Sc Al N N Al Sc N N Sc Al N N Al Sc N N Sc Al N N Al Sc N N Sc Al N N Al Sc N", "substrate_atoms": 192, "positions_from_the_learned_potential_A": [[3.19, 2.06, 6.77], [6.69, 1.68, 6.78], [3.08, 4.42, 6.75], [6.58, 6.83, 6.74], [5.38, 4.18, 6.73], [1.88, 7.06, 6.72], [3.0, 0.57, 7.36], [6.5, 3.17, 7.36], [0.81, 4.18, 7.39], [4.32, 7.07, 7.39], [2.75, 0.82, 9.0], [6.26, 2.93, 9.0], [3.13, 4.63, 9.0], [6.64, 6.61, 9.0], [0.79, 4.69, 9.88], [4.3, 6.56, 9.88], [4.02, 2.74, 10.13], [0.52, 1.01, 10.12], [1.76, 2.82, 11.01], [5.26, 0.93, 11.01], [2.02, 6.49, 11.08], [5.53, 4.76, 11.08], [4.12, 3.22, 12.59], [0.61, 0.53, 12.59], [1.83, 6.92, 12.64], [5.33, 4.34, 12.64], [6.6, 3.47, 13.22], [3.09, 0.28, 13.22], [1.92, 2.6, 13.44], [5.43, 1.15, 13.44], [1.59, 5.65, 13.6], [5.09, 5.61, 13.6], [0.29, 1.86, 15.23], [3.79, 1.89, 15.23], [6.96, 4.91, 15.39], [3.46, 6.35, 15.39], [2.29, 4.03, 15.6], [5.79, 7.22, 15.6], [0.05, 0.58, 16.18], [3.55, 3.17, 16.18], [4.77, 4.28, 16.23], [1.26, 6.97, 16.23], [6.86, 0.99, 17.76], [3.36, 2.76, 17.76], [0.12, 4.7, 17.81], [3.62, 6.55, 17.81], [4.86, 4.69, 18.71], [1.36, 6.57, 18.71], [1.06, 2.82, 18.91], [4.57, 0.94, 18.91], [5.81, 2.8, 19.8], [2.3, 0.95, 19.8], [6.07, 6.51, 19.86], [2.57, 4.74, 19.86], [1.16, 3.22, 21.38], [4.66, 0.53, 21.38], [5.88, 6.92, 21.43], [2.37, 4.34, 21.43], [3.64, 3.47, 22.01], [0.13, 0.28, 22.01], [5.97, 2.6, 22.23], [2.47, 1.15, 22.23], [5.64, 5.65, 22.39], [2.13, 5.61, 22.39], [4.34, 1.86, 24.02], [0.83, 1.89, 24.02], [4.0, 4.91, 24.18], [0.5, 6.35, 24.18], [6.34, 4.03, 24.4], [2.83, 7.22, 24.4], [4.1, 0.58, 24.97], [0.59, 3.17, 24.97], [1.8, 4.28, 25.03], [5.31, 6.97, 25.03], [3.92, 0.97, 26.57], [0.4, 2.75, 26.57], [4.17, 4.67, 26.62], [0.64, 6.51, 26.51], [1.84, 4.64, 27.48], [5.35, 6.55, 27.47], [5.16, 2.83, 27.81], [1.61, 0.92, 28.04], [2.95, 2.78, 28.62], [6.29, 0.94, 28.75], [2.93, 6.44, 28.59], [6.73, 5.21, 28.81], [5.4, 3.65, 30.24], [1.37, 14.91, 30.46], [2.92, 7.12, 30.06], [6.67, 4.67, 30.38], [1.01, 3.83, 30.57], [3.73, 0.44, 31.29], [3.21, 3.62, 30.95], [6.22, 0.31, 31.18], [3.02, 6.02, 31.22], [6.53, 6.0, 31.39], [3.19, 9.56, 6.77], [6.69, 9.19, 6.78], [3.08, 11.92, 6.75], [6.58, 14.33, 6.74], [5.38, 11.69, 6.73], [1.88, 14.56, 6.72], [3.0, 8.07, 7.36], [6.5, 10.67, 7.36], [0.81, 11.68, 7.39], [4.32, 14.57, 7.39], [2.75, 8.32, 9.0], [6.26, 10.43, 9.0], [3.13, 12.14, 9.0], [6.64, 14.11, 9.0], [0.79, 12.2, 9.88], [4.3, 14.06, 9.88], [4.02, 10.24, 10.13], [0.52, 8.51, 10.12], [1.76, 10.32, 11.01], [5.26, 8.43, 11.01], [2.02, 13.99, 11.08], [5.53, 12.26, 11.08], [4.12, 10.72, 12.59], [0.61, 8.03, 12.59], [1.83, 14.42, 12.64], [5.33, 11.84, 12.64], [6.6, 10.97, 13.22], [3.09, 7.78, 13.22], [1.92, 10.1, 13.44], [5.43, 8.66, 13.44], [1.59, 13.15, 13.6], [5.09, 13.11, 13.6], [0.29, 9.36, 15.23], [3.79, 9.4, 15.23], [6.96, 12.41, 15.39], [3.46, 13.85, 15.39], [2.29, 11.53, 15.6], [5.79, 14.72, 15.6], [0.05, 8.09, 16.18], [3.55, 10.67, 16.18], [4.77, 11.78, 16.23], [1.26, 14.47, 16.23], [6.86, 8.5, 17.76], [3.36, 10.26, 17.76], [0.12, 12.2, 17.81], [3.62, 14.05, 17.81], [4.86, 12.19, 18.71], [1.36, 14.07, 18.71], [1.06, 10.32, 18.91], [4.57, 8.44, 18.91], [5.81, 10.3, 19.8], [2.3, 8.45, 19.8], [6.07, 14.01, 19.86], [2.57, 12.25, 19.86], [1.16, 10.72, 21.38], [4.66, 8.03, 21.38], [5.88, 14.42, 21.43], [2.37, 11.84, 21.43], [3.64, 10.97, 22.01], [0.13, 7.78, 22.01], [5.97, 10.1, 22.23], [2.47, 8.66, 22.23], [5.64, 13.15, 22.39], [2.13, 13.11, 22.39], [4.34, 9.36, 24.02], [0.83, 9.4, 24.02], [4.0, 12.41, 24.18], [0.5, 13.85, 24.18], [6.34, 11.53, 24.4], [2.83, 14.72, 24.4], [4.1, 8.09, 24.97], [0.59, 10.67, 24.97], [1.8, 11.78, 25.03], [5.31, 14.47, 25.03], [3.89, 8.5, 26.53], [0.38, 10.27, 26.52], [4.19, 12.25, 26.63], [0.66, 14.13, 26.72], [1.93, 12.28, 27.48], [5.41, 14.08, 27.6], [5.12, 10.3, 27.61], [1.55, 8.42, 27.52], [2.73, 10.33, 28.5], [6.4, 8.47, 28.35], [3.17, 14.09, 28.9], [6.88, 11.86, 28.68], [5.05, 10.72, 30.07], [1.63, 8.14, 30.13], [2.86, 14.23, 30.53], [6.2, 11.89, 30.16], [0.13, 11.3, 31.36], [4.16, 8.15, 30.1], [2.86, 10.21, 30.75], [6.34, 8.53, 30.77], [2.9, 12.73, 31.22], [5.6, 13.38, 30.21], [4.59, 1.13, 50.68], [4.64, 14.16, 50.88], [1.23, 14.29, 50.51], [1.35, 1.03, 50.85], [2.84, 13.54, 50.05], [2.89, 11.63, 50.0], [6.55, 1.58, 50.06], [6.54, 13.77, 49.98], [2.84, 1.25, 48.05], [2.93, 14.09, 48.03], [6.51, 14.2, 48.07], [6.64, 1.07, 48.05], [1.08, 13.58, 47.26], [1.17, 11.68, 47.18], [4.81, 1.58, 47.23], [4.85, 13.76, 47.19], [1.13, 1.28, 45.3], [1.18, 14.1, 45.28], [4.8, 14.19, 45.3], [4.9, 1.07, 45.24], [6.37, 13.59, 44.44], [6.46, 11.69, 44.38], [3.08, 1.6, 44.4], [3.13, 13.77, 44.38], [6.46, 1.28, 42.48], [6.51, 14.1, 42.47], [3.12, 14.19, 42.49], [3.22, 1.07, 42.42], [4.68, 13.59, 41.63], [4.78, 11.69, 41.57], [1.4, 1.6, 41.59], [1.45, 13.77, 41.57], [4.78, 1.28, 39.67], [4.83, 14.1, 39.66], [1.44, 14.19, 39.68], [1.54, 1.07, 39.61], [3.0, 13.59, 38.82], [3.1, 11.69, 38.76], [6.73, 1.6, 38.78], [6.78, 13.77, 38.76], [3.05, 1.2, 36.91], [3.13, 14.0, 36.78], [6.74, 14.18, 36.94], [6.81, 1.08, 36.8], [1.23, 13.54, 36.1], [1.37, 11.68, 35.96], [4.93, 1.64, 36.11], [5.15, 13.66, 36.09], [1.35, 1.22, 34.19], [1.22, 14.09, 34.17], [5.12, 14.17, 34.29], [5.17, 1.04, 34.11], [6.48, 13.66, 33.1], [6.72, 11.82, 33.11], [3.27, 1.18, 33.29], [3.28, 13.97, 33.89], [4.59, 6.13, 50.68], [4.64, 4.16, 50.88], [1.23, 4.29, 50.51], [1.35, 6.04, 50.85], [2.84, 3.54, 50.05], [2.89, 1.63, 50.0], [6.55, 6.58, 50.06], [6.54, 3.76, 49.98], [2.84, 6.25, 48.05], [2.93, 4.09, 48.03], [6.51, 4.2, 48.07], [6.64, 6.07, 48.05], [1.08, 3.58, 47.26], [1.17, 1.68, 47.18], [4.81, 6.59, 47.23], [4.85, 3.76, 47.19], [1.13, 6.28, 45.3], [1.18, 4.1, 45.28], [4.8, 4.19, 45.3], [4.9, 6.07, 45.24], [6.37, 3.59, 44.44], [6.46, 1.69, 44.38], [3.08, 6.6, 44.4], [3.13, 3.76, 44.38], [6.46, 6.28, 42.48], [6.51, 4.1, 42.47], [3.12, 4.19, 42.49], [3.22, 6.07, 42.42], [4.68, 3.59, 41.63], [4.78, 1.69, 41.57], [1.4, 6.6, 41.59], [1.45, 3.76, 41.57], [4.78, 6.28, 39.67], [4.83, 4.1, 39.66], [1.44, 4.19, 39.68], [1.54, 6.07, 39.61], [3.0, 3.59, 38.82], [3.1, 1.69, 38.76], [6.73, 6.6, 38.78], [6.78, 3.76, 38.76], [3.05, 6.32, 36.84], [3.09, 4.17, 36.86], [6.73, 4.2, 36.88], [6.81, 6.1, 36.78], [1.28, 3.56, 36.03], [1.43, 1.68, 36.07], [4.98, 6.64, 35.93], [5.04, 3.76, 36.03], [1.34, 6.22, 34.05], [1.44, 4.06, 34.02], [4.95, 4.11, 34.09], [4.97, 6.0, 33.97], [6.58, 3.6, 33.33], [6.72, 1.93, 33.89], [3.2, 6.72, 33.13], [3.36, 3.37, 33.31], [4.59, 11.13, 50.68], [4.64, 9.16, 50.88], [1.23, 9.29, 50.51], [1.35, 11.04, 50.85], [2.84, 8.54, 50.05], [2.89, 6.63, 50.0], [6.55, 11.59, 50.06], [6.54, 8.77, 49.98], [2.84, 11.25, 48.05], [2.93, 9.09, 48.03], [6.51, 9.2, 48.07], [6.64, 11.07, 48.05], [1.08, 8.58, 47.26], [1.17, 6.68, 47.18], [4.81, 11.59, 47.23], [4.85, 8.76, 47.19], [1.13, 11.28, 45.3], [1.18, 9.1, 45.28], [4.8, 9.19, 45.3], [4.9, 11.07, 45.24], [6.37, 8.59, 44.44], [6.46, 6.69, 44.38], [3.08, 11.6, 44.4], [3.13, 8.76, 44.38], [6.46, 11.28, 42.48], [6.51, 9.1, 42.47], [3.12, 9.19, 42.49], [3.22, 11.07, 42.42], [4.68, 8.59, 41.63], [4.78, 6.69, 41.57], [1.4, 11.6, 41.59], [1.45, 8.76, 41.57], [4.78, 11.28, 39.67], [4.83, 9.1, 39.66], [1.44, 9.19, 39.68], [1.54, 11.07, 39.61], [3.0, 8.59, 38.82], [3.1, 6.69, 38.76], [6.73, 11.6, 38.78], [6.78, 8.76, 38.76], [3.07, 11.28, 36.84], [3.09, 9.1, 36.83], [6.73, 9.17, 36.85], [6.83, 11.04, 36.8], [1.27, 8.59, 35.95], [1.37, 6.7, 35.92], [5.02, 11.5, 35.92], [5.04, 8.83, 35.9], [1.36, 11.38, 34.01], [1.32, 9.16, 33.98], [4.96, 9.21, 33.95], [5.09, 11.13, 33.8], [6.51, 8.42, 33.12], [6.63, 6.49, 33.2], [3.26, 12.11, 33.2], [3.26, 8.79, 33.13]], "relaxed_positions_A": [[3.19, 2.06, 6.77], [6.69, 1.68, 6.78], [3.08, 4.42, 6.75], [6.58, 6.83, 6.74], [5.38, 4.18, 6.73], [1.88, 7.06, 6.72], [3.0, 0.57, 7.36], [6.5, 3.17, 7.36], [0.81, 4.18, 7.39], [4.32, 7.07, 7.39], [2.75, 0.82, 9.0], [6.26, 2.93, 9.0], [3.13, 4.63, 9.0], [6.64, 6.61, 9.0], [0.79, 4.69, 9.88], [4.3, 6.56, 9.88], [4.02, 2.74, 10.13], [0.52, 1.01, 10.12], [1.76, 2.82, 11.01], [5.26, 0.93, 11.01], [2.02, 6.49, 11.08], [5.53, 4.76, 11.08], [4.12, 3.22, 12.59], [0.61, 0.53, 12.59], [1.83, 6.92, 12.64], [5.33, 4.34, 12.64], [6.6, 3.47, 13.22], [3.09, 0.28, 13.22], [1.92, 2.6, 13.44], [5.43, 1.15, 13.44], [1.59, 5.65, 13.6], [5.09, 5.61, 13.6], [0.29, 1.86, 15.23], [3.79, 1.89, 15.23], [6.96, 4.91, 15.39], [3.46, 6.35, 15.39], [2.29, 4.03, 15.6], [5.79, 7.22, 15.6], [0.05, 0.58, 16.18], [3.55, 3.17, 16.18], [4.77, 4.28, 16.23], [1.26, 6.97, 16.23], [6.86, 0.99, 17.76], [3.36, 2.76, 17.76], [0.12, 4.7, 17.81], [3.62, 6.55, 17.81], [4.86, 4.69, 18.71], [1.36, 6.57, 18.71], [1.06, 2.82, 18.91], [4.57, 0.94, 18.91], [5.81, 2.8, 19.8], [2.3, 0.95, 19.8], [6.07, 6.51, 19.86], [2.57, 4.74, 19.86], [1.16, 3.22, 21.38], [4.66, 0.53, 21.38], [5.88, 6.92, 21.43], [2.37, 4.34, 21.43], [3.64, 3.47, 22.01], [0.13, 0.28, 22.01], [5.97, 2.6, 22.23], [2.47, 1.15, 22.23], [5.64, 5.65, 22.39], [2.13, 5.61, 22.39], [4.34, 1.86, 24.02], [0.83, 1.89, 24.02], [4.0, 4.91, 24.18], [0.5, 6.35, 24.18], [6.34, 4.03, 24.4], [2.83, 7.22, 24.4], [4.1, 0.58, 24.97], [0.59, 3.17, 24.97], [1.8, 4.28, 25.03], [5.31, 6.97, 25.03], [3.92, 0.97, 26.58], [0.4, 2.75, 26.57], [4.18, 4.66, 26.62], [0.65, 6.52, 26.52], [1.85, 4.64, 27.47], [5.36, 6.56, 27.47], [5.16, 2.83, 27.82], [1.61, 0.92, 28.04], [2.94, 2.8, 28.63], [6.29, 0.95, 28.76], [2.96, 6.43, 28.61], [6.75, 5.18, 28.81], [5.37, 3.67, 30.25], [1.36, 14.91, 30.49], [2.93, 7.12, 30.08], [6.66, 4.67, 30.39], [0.97, 3.8, 30.64], [3.72, 0.45, 31.32], [3.18, 3.61, 30.95], [6.22, 0.31, 31.19], [2.97, 6.02, 31.26], [6.52, 6.0, 31.4], [3.19, 9.56, 6.77], [6.69, 9.19, 6.78], [3.08, 11.92, 6.75], [6.58, 14.33, 6.74], [5.38, 11.69, 6.73], [1.88, 14.56, 6.72], [3.0, 8.07, 7.36], [6.5, 10.67, 7.36], [0.81, 11.68, 7.39], [4.32, 14.57, 7.39], [2.75, 8.32, 9.0], [6.26, 10.43, 9.0], [3.13, 12.14, 9.0], [6.64, 14.11, 9.0], [0.79, 12.2, 9.88], [4.3, 14.06, 9.88], [4.02, 10.24, 10.13], [0.52, 8.51, 10.12], [1.76, 10.32, 11.01], [5.26, 8.43, 11.01], [2.02, 13.99, 11.08], [5.53, 12.26, 11.08], [4.12, 10.72, 12.59], [0.61, 8.03, 12.59], [1.83, 14.42, 12.64], [5.33, 11.84, 12.64], [6.6, 10.97, 13.22], [3.09, 7.78, 13.22], [1.92, 10.1, 13.44], [5.43, 8.66, 13.44], [1.59, 13.15, 13.6], [5.09, 13.11, 13.6], [0.29, 9.36, 15.23], [3.79, 9.4, 15.23], [6.96, 12.41, 15.39], [3.46, 13.85, 15.39], [2.29, 11.53, 15.6], [5.79, 14.72, 15.6], [0.05, 8.09, 16.18], [3.55, 10.67, 16.18], [4.77, 11.78, 16.23], [1.26, 14.47, 16.23], [6.86, 8.5, 17.76], [3.36, 10.26, 17.76], [0.12, 12.2, 17.81], [3.62, 14.05, 17.81], [4.86, 12.19, 18.71], [1.36, 14.07, 18.71], [1.06, 10.32, 18.91], [4.57, 8.44, 18.91], [5.81, 10.3, 19.8], [2.3, 8.45, 19.8], [6.07, 14.01, 19.86], [2.57, 12.25, 19.86], [1.16, 10.72, 21.38], [4.66, 8.03, 21.38], [5.88, 14.42, 21.43], [2.37, 11.84, 21.43], [3.64, 10.97, 22.01], [0.13, 7.78, 22.01], [5.97, 10.1, 22.23], [2.47, 8.66, 22.23], [5.64, 13.15, 22.39], [2.13, 13.11, 22.39], [4.34, 9.36, 24.02], [0.83, 9.4, 24.02], [4.0, 12.41, 24.18], [0.5, 13.85, 24.18], [6.34, 11.53, 24.4], [2.83, 14.72, 24.4], [4.1, 8.09, 24.97], [0.59, 10.67, 24.97], [1.8, 11.78, 25.03], [5.31, 14.47, 25.03], [3.88, 8.5, 26.54], [0.39, 10.27, 26.52], [4.19, 12.24, 26.63], [0.67, 14.14, 26.73], [1.92, 12.27, 27.46], [5.4, 14.08, 27.61], [5.13, 10.3, 27.61], [1.57, 8.42, 27.53], [2.75, 10.34, 28.51], [6.4, 8.47, 28.37], [3.17, 14.1, 28.91], [6.88, 11.86, 28.68], [5.07, 10.71, 30.08], [1.64, 8.14, 30.13], [2.85, 14.23, 30.55], [6.21, 11.89, 30.16], [0.15, 11.31, 31.38], [4.17, 8.14, 30.17], [2.86, 10.22, 30.74], [6.35, 8.54, 30.78], [2.91, 12.74, 31.25], [5.58, 13.37, 30.22], [4.59, 1.14, 50.7], [4.64, 14.17, 50.9], [1.23, 14.31, 50.53], [1.35, 1.05, 50.87], [2.84, 13.55, 50.08], [2.89, 11.64, 50.02], [6.55, 1.59, 50.09], [6.54, 13.78, 50.0], [2.84, 1.26, 48.07], [2.93, 14.11, 48.05], [6.51, 14.21, 48.09], [6.64, 1.08, 48.07], [1.08, 13.59, 47.29], [1.17, 11.69, 47.21], [4.81, 1.6, 47.25], [4.85, 13.78, 47.21], [1.13, 1.29, 45.32], [1.18, 14.12, 45.3], [4.8, 14.2, 45.32], [4.9, 1.08, 45.26], [6.37, 13.6, 44.47], [6.46, 11.71, 44.41], [3.08, 1.61, 44.42], [3.13, 13.78, 44.41], [6.46, 1.29, 42.51], [6.51, 14.12, 42.49], [3.12, 14.2, 42.51], [3.22, 1.08, 42.45], [4.68, 13.6, 41.66], [4.78, 11.71, 41.59], [1.4, 1.61, 41.61], [1.45, 13.78, 41.6], [4.78, 1.29, 39.7], [4.83, 14.12, 39.68], [1.44, 14.2, 39.7], [1.54, 1.08, 39.64], [3.0, 13.6, 38.84], [3.1, 11.71, 38.78], [6.73, 1.61, 38.8], [6.78, 13.78, 38.79], [3.04, 1.21, 36.93], [3.12, 14.01, 36.8], [6.73, 14.2, 36.97], [6.81, 1.11, 36.83], [1.22, 13.56, 36.13], [1.37, 11.69, 35.99], [4.92, 1.64, 36.14], [5.14, 13.67, 36.13], [1.33, 1.21, 34.22], [1.23, 14.09, 34.19], [5.12, 14.18, 34.32], [5.16, 1.05, 34.15], [6.47, 13.67, 33.14], [6.72, 11.83, 33.12], [3.27, 1.19, 33.31], [3.29, 13.96, 33.93], [4.59, 6.14, 50.7], [4.64, 4.17, 50.9], [1.23, 4.3, 50.53], [1.35, 6.05, 50.87], [2.84, 3.55, 50.08], [2.89, 1.64, 50.02], [6.55, 6.6, 50.09], [6.54, 3.78, 50.0], [2.84, 6.26, 48.07], [2.93, 4.1, 48.05], [6.51, 4.21, 48.09], [6.64, 6.08, 48.07], [1.08, 3.59, 47.29], [1.17, 1.69, 47.21], [4.81, 6.6, 47.25], [4.85, 3.77, 47.21], [1.13, 6.29, 45.32], [1.18, 4.11, 45.3], [4.8, 4.2, 45.32], [4.9, 6.08, 45.26], [6.37, 3.6, 44.47], [6.46, 1.7, 44.41], [3.08, 6.61, 44.42], [3.13, 3.78, 44.41], [6.46, 6.29, 42.51], [6.51, 4.11, 42.49], [3.12, 4.2, 42.51], [3.22, 6.08, 42.45], [4.68, 3.6, 41.66], [4.78, 1.7, 41.59], [1.4, 6.61, 41.61], [1.45, 3.78, 41.6], [4.78, 6.29, 39.7], [4.83, 4.11, 39.68], [1.44, 4.2, 39.7], [1.54, 6.08, 39.64], [3.0, 3.6, 38.84], [3.1, 1.7, 38.78], [6.73, 6.61, 38.8], [6.78, 3.78, 38.79], [3.05, 6.33, 36.86], [3.08, 4.17, 36.88], [6.72, 4.22, 36.9], [6.81, 6.12, 36.81], [1.27, 3.58, 36.05], [1.42, 1.7, 36.09], [4.98, 6.64, 35.95], [5.03, 3.76, 36.07], [1.33, 6.22, 34.07], [1.42, 4.06, 34.03], [4.93, 4.11, 34.11], [4.96, 6.01, 34.0], [6.55, 3.59, 33.38], [6.7, 1.92, 33.92], [3.18, 6.73, 33.16], [3.34, 3.37, 33.34], [4.59, 11.14, 50.7], [4.64, 9.17, 50.9], [1.23, 9.31, 50.53], [1.35, 11.05, 50.87], [2.84, 8.55, 50.08], [2.89, 6.64, 50.02], [6.55, 11.6, 50.09], [6.54, 8.78, 50.0], [2.84, 11.26, 48.07], [2.93, 9.11, 48.05], [6.51, 9.21, 48.09], [6.64, 11.09, 48.07], [1.08, 8.59, 47.29], [1.17, 6.69, 47.21], [4.81, 11.6, 47.25], [4.85, 8.77, 47.21], [1.13, 11.29, 45.32], [1.18, 9.12, 45.3], [4.8, 9.2, 45.32], [4.9, 11.09, 45.26], [6.37, 8.6, 44.47], [6.46, 6.71, 44.41], [3.08, 11.61, 44.42], [3.13, 8.78, 44.41], [6.46, 11.29, 42.51], [6.51, 9.12, 42.49], [3.12, 9.2, 42.51], [3.22, 11.09, 42.45], [4.68, 8.6, 41.66], [4.78, 6.71, 41.59], [1.4, 11.61, 41.61], [1.45, 8.78, 41.6], [4.78, 11.29, 39.7], [4.83, 9.12, 39.68], [1.44, 9.2, 39.7], [1.54, 11.09, 39.64], [3.0, 8.6, 38.84], [3.1, 6.71, 38.78], [6.73, 11.61, 38.8], [6.78, 8.78, 38.79], [3.07, 11.28, 36.86], [3.08, 9.1, 36.84], [6.72, 9.18, 36.88], [6.83, 11.06, 36.82], [1.25, 8.61, 35.97], [1.36, 6.72, 35.94], [5.02, 11.52, 35.94], [5.04, 8.83, 35.93], [1.36, 11.4, 34.04], [1.3, 9.17, 34.0], [4.96, 9.22, 33.98], [5.1, 11.13, 33.83], [6.5, 8.42, 33.14], [6.62, 6.5, 33.21], [3.26, 12.11, 33.23], [3.23, 8.8, 33.2]], "largest_force_eV_per_A": 0.018}, "run_times": ["structure search with the learned potential PET-MAD and D3 (360 atoms): 1,435 s on 16 vCPUs (AMD EPYC).", "r²SCAN+rVV10 potentials and edges of a bulk crystal in our DFT code, 2 runs (8 to 32 atoms): 4 to 19 s each on 16 vCPUs (AMD EPYC, Intel Xeon).", "HSE06 band edges of a bulk crystal in our DFT code (32 atoms): 12 s on 60 vCPUs (AMD EPYC).", "HSE06 band edges of a bulk crystal in our DFT code (8 atoms): 5 s on 16 vCPUs (AMD EPYC).", "r²SCAN+rVV10 relaxation of a slab in our DFT code, 3 runs (168 to 360 atoms): 98 to 1,493 s each on 16 vCPUs (AMD EPYC, Intel Xeon).", "r²SCAN+rVV10 single point of a slab in our DFT code (360 atoms): 758 s on 60 vCPUs (Intel Xeon).", "r²SCAN+rVV10 single point of a slab in our DFT code, 2 runs (168 to 192 atoms): 90 to 307 s each on 16 vCPUs (AMD EPYC)."]}